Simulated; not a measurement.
{"material": "amorphous Si₅₅Y₃₇Mg₈ oxide", "family": "silicate, aluminate and oxynitride glasses", "design": {"Al": 0, "Mg": 8, "Sr": 0, "La": 0, "Y": 37, "Sc": 0, "Ta": 0, "Ti": 0, "nitrogen": 0}, "nominal_atomic_percent": {"Si": 20.11, "Y": 13.53, "Mg": 2.92, "O": 63.44}, "method": "One small cell of this glass, which a learned potential quenched from the melt. r²SCAN in the DFT code relaxed the atoms without spin, in a cell whose volume the potential had set, and HSE06 was run on the result. A gap lies between a cell's highest filled and lowest empty levels at Γ, so tail and defect states count. The formation energy is from the elements' crystals and O₂ and N₂ molecules, with no correction. The quench is many orders of magnitude faster than any real melt's, and the glass has no hydrogen or pores, so a deposited film may be denser or lighter. This composition may crystallise or unmix when it is really melted.", "check_against_measurements": "None of these values has been checked against measurements.", "atoms_in_the_cell": {"Mg": 3, "O": 50, "Si": 16, "Y": 10}, "shows_crystalline_order": false, "formation_energy_ev_per_atom": -3.214, "r2scan_gap_ev": 4.39, "hse06_gap_ev": 5.432, "relaxation": {"converged": true, "steps": 8, "energy_change_ev": -0.114, "largest_force_left_ev_per_angstrom": 0.04}, "structure_from_the_learned_potential": {"cubic_cell_side_angstrom": 10.231, "positions_angstrom": {"Mg": [[3.527, 5.944, 3.519], [2.569, 3.333, 2.94], [0.938, 8.32, 10.2]], "O": [[5.165, 9.875, 0.348], [6.664, 4.716, 4.815], [1.6, 6.316, 9.972], [2.126, 5.3, 2.263], [7.387, 7.307, 4.198], [2.405, 7.056, 4.667], [7.715, 9.715, 1.192], [2.168, 1.329, 9.771], [7.711, 4.388, 1.305], [8.238, 6.065, 6.536], [0.265, 7.223, 1.6], [4.291, 5.588, 5.568], [0.852, 2.253, 2.599], [8.82, 0.067, 6.589], [10.105, 4.72, 0.978], [1.445, 5.884, 7.341], [4.371, 0.747, 6.804], [9.085, 5.254, 4.131], [6.826, 0.72, 4.913], [3.741, 8.8, 8.45], [0.859, 1.616, 6.979], [4.885, 7.328, 0.066], [5.871, 9.236, 2.882], [4.463, 4.006, 3.541], [8.765, 1.906, 1.118], [1.551, 3.751, 4.678], [5.072, 8.398, 5.081], [6.723, 2.032, 7.678], [2.25, 9.271, 5.883], [0.007, 9.85, 0.991], [8.431, 6.104, 9.417], [8.786, 0.397, 9.108], [5.391, 4.73, 10.063], [8.935, 3.662, 9.107], [2.719, 8.931, 0.608], [4.953, 3.037, 6.007], [2.152, 3.935, 9.174], [4.253, 2.505, 8.651], [6.162, 6.519, 8.107], [8.174, 8.24, 8.021], [5.995, 1.472, 2.064], [8.959, 2.355, 5.223], [9.31, 0.228, 3.964], [3.718, 5.954, 8.419], [3.077, 1.348, 3.654], [0.033, 7.796, 4.869], [3.487, 2.896, 1.064], [0.473, 9.061, 8.355], [5.142, 6.696, 2.908], [1.426, 9.301, 3.328]], "Si": [[6.177, 10.198, 1.578], [1.526, 8.444, 4.679], [8.917, 0.456, 0.542], [5.832, 7.825, 3.755], [2.173, 5.454, 8.685], [7.817, 5.848, 4.929], [5.086, 4.315, 5.042], [8.375, 0.801, 5.125], [8.696, 4.702, 0.044], [4.111, 8.736, 10.036], [1.025, 5.852, 1.246], [5.11, 6.074, 9.311], [5.172, 2.074, 7.351], [7.789, 6.675, 8.022], [9.195, 9.472, 7.969], [3.05, 2.696, 9.743]], "Y": [[1.096, 1.625, 4.822], [5.629, 3.589, 1.598], [2.316, 0.268, 7.81], [3.754, 7.45, 6.577], [4.785, 0.441, 4.647], [9.213, 3.261, 2.734], [0.742, 5.577, 5.326], [2.041, 0.589, 1.733], [8.89, 2.281, 7.591], [9.408, 8.57, 2.928]]}}, "structure_relaxed_by_dft": {"cubic_cell_side_angstrom": 10.231, "positions_angstrom": {"Mg": [[3.519, 5.955, 3.506], [2.58, 3.339, 2.919], [0.92, 8.321, 10.205]], "O": [[5.115, 9.851, 0.39], [6.646, 4.715, 4.85], [1.606, 6.322, 9.957], [2.129, 5.294, 2.247], [7.377, 7.288, 4.233], [2.379, 7.066, 4.656], [7.7, 9.704, 1.155], [2.201, 1.327, 9.771], [7.717, 4.352, 1.291], [8.24, 6.027, 6.563], [0.272, 7.218, 1.6], [4.261, 5.603, 5.54], [0.87, 2.252, 2.574], [8.852, 0.064, 6.566], [10.109, 4.725, 0.97], [1.505, 5.921, 7.335], [4.346, 0.782, 6.832], [9.083, 5.225, 4.175], [6.827, 0.804, 4.936], [3.735, 8.763, 8.449], [0.876, 1.64, 7.002], [4.869, 7.302, 0.084], [5.921, 9.225, 2.912], [4.471, 4.013, 3.532], [8.744, 1.886, 1.095], [1.567, 3.792, 4.658], [5.065, 8.397, 5.104], [6.718, 2.084, 7.672], [2.247, 9.304, 5.845], [10.228, 9.842, 0.974], [8.406, 6.111, 9.44], [8.79, 0.389, 9.086], [5.455, 4.724, 10.056], [8.979, 3.707, 9.07], [2.697, 8.909, 0.598], [4.908, 3.055, 6.012], [2.134, 3.93, 9.18], [4.267, 2.554, 8.666], [6.16, 6.514, 8.112], [8.166, 8.229, 8.003], [5.992, 1.451, 2.055], [9.014, 2.349, 5.24], [9.281, 0.246, 3.926], [3.748, 5.915, 8.42], [3.085, 1.326, 3.654], [0.016, 7.825, 4.864], [3.503, 2.894, 1.062], [0.465, 9.04, 8.336], [5.138, 6.705, 2.932], [1.399, 9.308, 3.31]], "Si": [[6.171, 10.173, 1.586], [1.507, 8.457, 4.666], [8.905, 0.441, 0.52], [5.831, 7.817, 3.784], [2.197, 5.451, 8.688], [7.809, 5.83, 4.95], [5.064, 4.325, 5.042], [8.38, 0.825, 5.115], [8.697, 4.692, 0.037], [4.089, 8.703, 10.036], [1.031, 5.852, 1.231], [5.126, 6.056, 9.322], [5.165, 2.106, 7.362], [7.782, 6.667, 8.034], [9.191, 9.465, 7.938], [3.056, 2.703, 9.743]], "Y": [[1.13, 1.66, 4.85], [5.626, 3.563, 1.594], [2.28, 0.257, 7.821], [3.722, 7.425, 6.574], [4.777, 0.436, 4.696], [9.242, 3.225, 2.71], [0.73, 5.582, 5.343], [2.07, 0.595, 1.74], [8.904, 2.274, 7.609], [9.413, 8.591, 2.913]]}}, "run_times": ["a learned potential's quench at 7 K/ps in LAMMPS, 4 melts to a run, 4 runs (399 to 400 atoms): 3,776 to 4,305 s each on 4 vCPUs (AMD EPYC).", "a learned potential's quench of 6 small cells in LAMMPS (77 atoms): 213 s on 4 vCPUs (AMD EPYC).", "r²SCAN relaxation, 6 runs (77 to 82 atoms): 33 to 130 s each on 16 vCPUs (AMD EPYC, Intel Xeon).", "r²SCAN single point, 6 runs (77 to 82 atoms): 8 to 10 s each on 16 vCPUs (AMD EPYC).", "HSE06 single point, 6 runs (77 to 82 atoms): 19 to 24 s each on 16 vCPUs (AMD EPYC)."]}